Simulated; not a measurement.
{"series": "Substitutional W at the 1/2⟨110⟩ edge dislocation in fcc elements", "what_changes": "the host", "about": "These values are gathered from the members' own records, and the series may have further members that aren't given here. A pair of members is compared in the methods that have both. The methods disagree on it if two put it in opposite orders, each by more than any stated margin, and it's otherwise too close to tell if one is within that margin. Signs are counted likewise. A percentage is null where the mean size is within the margin. Agreement between methods doesn't show that they're right.", "quantities": [{"quantity": "the binding energy at the best place found, in eV (positive for attraction)", "methods_and_checks": ["Plane-wave PAW DFT, on periodic arrays of dislocations 1 to 4 nm apart. PBEsol relaxed the structures, or RPBE those of Fe, Co and Ni, and the other methods are single points. This kind of calculation narrowly missed its check against measurements. r²SCAN gave 9 of 13 bindings within a factor of 1.5 (median error 18%), while H in Al, N in Fe, O in Ta and Ag in Al were 36 to 70% too weak. Differences between like cases had 13 of 16 signs right, but a median error of 53%, where 50% was allowed. That covers only the hosts Al, Fe, Ni, Cu, Ag, Ta and W."], "members": [{"member": "Al", "note": "Its record lists doubts.", "PBEsol": -0.04, "r²SCAN": -0.07, "RPBE": -0.04}, {"member": "Ni"}, {"member": "Cu", "RPBE": 0.09}, {"member": "Rh", "r²SCAN": 0.3}, {"member": "Pd", "note": "Its record lists doubts.", "PBEsol": -0.04, "RPBE": -0.09}, {"member": "Ag", "note": "Its record lists doubts.", "PBEsol": -0.01, "r²SCAN": -0.02, "RPBE": -0.02}, {"member": "Ir"}, {"member": "Pt", "note": "Its record lists doubts.", "PBEsol": -0.04, "r²SCAN": -0.05, "RPBE": -0.05}, {"member": "Au", "note": "Its record lists doubts.", "PBEsol": -0.02, "r²SCAN": 0.01, "RPBE": 0.03}]}]}